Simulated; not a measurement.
{"formula": "Hf8Pd3Cu", "space_group": "P4/mmm", "property": "orbital make-up of the electronic states", "method": {"name": "r²SCAN, with Löwdin's projections of the states", "program": "our DFT code", "known_error": "In our tests on 61 crystals, our DFT code and VASP agreed within 0.05 eV on a centre and 1 point on a share nine times in ten, but another choice of orbitals often changes a share by 10 to 60% of itself, and typically moves a centre by 0.1 eV, or by 0.3 for an early metal's d and 0.7 for a metal's p."}, "notes": ["Our DFT code projects the states on free atoms' orbitals, made orthogonal by Löwdin's method, and our own script averages over energy, so counts and shares are approximate.", "A shell's centre is the mean energy of the middle 80% of its filled states, over all its element's atoms, and its marks are the means around their 10% and 90% points. Its count includes its share of the bonds, so a formally empty shell has one too.", "Energies are from the Fermi level, and states are counted down to −12 eV, or −17 for Hf 5d. A shell may have gaps between its marks, so its centre is a mean and needn't be a level. Weight in a distant band can pull a mark far out, and the centre too.", "Densities of states are of both spins, and are converged to about 5%, except beside narrow peaks and in dips. Those at the Fermi level are averaged over about 0.1 eV, so beside a steep edge they take in its tail.", "The rest of the states lies in shells that aren't named, such as most elements' outer s, or in no orbital, as between the atoms. Most metals' empty p shells aren't projected on, so their neighbours' counts and shares take in part of that weight.", "These states are calculated without spin–orbit coupling, which would split Hf 5d."], "structure": {"cell": {"a": 3.238, "c": 21.878}, "sites": [["Hf", "2g", 0, 0, 0.1716], ["Hf", "2g", 0, 0, 0.3302], ["Hf", "2h", 0.5, 0.5, 0.0794], ["Hf", "2h", 0.5, 0.5, 0.4227], ["Pd", "1a", 0, 0, 0], ["Pd", "2h", 0.5, 0.5, 0.2511], ["Cu", "1b", 0, 0, 0.5]], "relaxed_in": "r²SCAN", "starting_structure": "a guess, made by putting other elements into another crystal's structure, and relaxing or resizing it with learned potentials"}, "values": {"filled_shells": {"Hf 5d": {"electrons_per_atom": 3.0, "centre_eV": -1.82, "lower_mark_eV": -4.4, "upper_mark_eV": -0.4}, "Pd 4d": {"electrons_per_atom": 9.2, "centre_eV": -3.91, "lower_mark_eV": -4.8, "upper_mark_eV": -2.3}, "Cu 3d": {"electrons_per_atom": 9.7, "centre_eV": -3.37, "lower_mark_eV": -3.9, "upper_mark_eV": -2.4}}, "states_at_the_fermi_level_per_eV_per_atom": 0.59, "mean_states_per_eV_per_atom_in_ranges_from_the_fermi_level": {"−1.5 to 0 eV": 0.98, "−0.3 to 0 eV": 0.67, "0 to 0.3 eV": 0.61, "0 to 1.5 eV": 0.68}, "shares_at_the_fermi_level_percent": {"Hf 5d": 68, "Pd 4d": 10, "Cu 3d": 2, "the rest": 20}, "states_at_the_fermi_level_per_eV_per_atom_of_its_element": {"Hf 5d": 0.61, "Pd 4d": 0.25, "Cu 3d": 0.11}}, "ground_state": {"method": "r²SCAN", "program": "our DFT code", "energy_above_hull_meV_per_atom": 4, "magnetic_order": "none"}, "notes_on_the_results": {"notes": ["Within 1.5 eV of the Fermi level the density of states, per eV and atom and averaged over about 0.1 eV, is highest (1.88) at −0.85 eV. It stays above half of that from −1.13 to −0.63 eV. Within 1.5 eV of the Fermi level it is lowest (0.43) at +0.75 eV."]}, "run_times": {"this_property": ["Our DFT code, r²SCAN single point with density of states (12 atoms, 363 k-points, 1,200-point k-mesh for the density of states): 63 s on 16 vCPUs (Intel Xeon)."]}}